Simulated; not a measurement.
{"reaction": "RuF5 + AlH3 → RuHF4 + AlH2F", "what": "Exchange of ligands in the gas: F on Ru changes places with H on the Al of AlH3.", "about": "One reaction of two uncharged molecules in the gas. The first is a precursor for atomic layer or chemical vapour deposition, a fragment of one or the product of its earlier exchanges, and the other a co-reactant, etchant, by-product or radical that it may meet. Such reactions run where doses overlap, and are only analogues of those on a surface. The reaction was listed by rule, so the same pair may react faster in another way, and its molecules may never have been made. Each is taken as a monomer, though some, such as BH3 and many of Al's, dimerise. Formulas show which atoms are joined, and no multiple bonds.", "method": {"program": "PySCF 2.15.1, in Gaussian basis sets with density fitting. Elements beyond Kr have scalar-relativistic core potentials, and lighter ones no relativity.", "search": "The learned potential OrbMol-v2 searched each molecule's shapes, conformers and spins. It sought the path from random guesses with the bonds half made, and by drawing the free molecules together, and followed each saddle down on both sides. Isomers of one complex are taken to interconvert freely.", "structures": "The lowest few forms of each molecule and the lowest path's saddles were relaxed in ωB97X-D3(BJ), in def2-TZVP with def2-SVP on C and H. So were that path's intermediates, and the reactants' complex and the deepest one where the potential binds them by over 34 kJ/mol, in one whole spin. That functional also gave the harmonic vibrations (by finite differences), the dipoles, the Mayer bond orders and the Hirshfeld charges, whose free atoms are spherical, spin-restricted Hartree–Fock ones. A structure that is marked as repeated is ωB97X-V's instead, as are its vibrations.", "energies": "Single points on those structures in def2-TZVPD, with no counterpoise correction. ωB97M-V is the main method, and each molecule has the spin that is lowest in it. Open shells are unrestricted, and so is a singlet saddle, pair's complex or molecule with a partly filled d shell, where ωB97X-D3(BJ) finds that lower. Those states were tested for stability only in that functional, from which the others start. The d⁰ molecules of Cr, Ru and Os were tested too, unless a doubt says otherwise, but are taken as open shells only where all four functionals prefer that by 8 kJ/mol or more, since exact exchange favours it. Other singlet molecules are restricted and untested. r²SCAN has no exact exchange, and usually puts barriers too low. Spin–orbit coupling is left out, but for the levels of free O, OH and halogen atoms, which are from separate first-order PBE0 runs in our DFT code.", "CCSD(T)": "On restricted Hartree–Fock orbitals with a frozen core, in def2-TZVPP, plus MP2's change on going to def2-QZVPP. It isn't extrapolated to a complete basis. Transition metals' outer s and p shells, and the d shells of Ga to Br and In to I, are correlated in these valence bases with no counterpoise correction, which overbinds their saddles and complexes (by up to 26 kJ/mol, or 39%, in a few tests in MP2).", "thermal_terms": "Ideal gases at 1 bar, of rigid rotors with unscaled harmonic vibrations, each in one conformer. The entropy of modes under about 100 cm⁻¹ is damped by Grimme's formula. All the methods share these terms.", "rates": "Transition-state theory from the free reactants over each saddle, with Eckart's tunnelling. That is in series with their meeting, as hard spheres 5 Å across, and with the products' parting, by detailed balance with such a meeting (or for a single product, with its falling apart at kT/h). They're forward rates, in the limit of high pressure, with any complex in a steady state. An error of 10 kJ/mol changes one eightfold at 300 °C. The shared entropies' error can be tenfold too, and isn't in the spread."}, "known_errors": ["Against measurements on small molecules, ωB97M-V missed three of our five marks. Its reaction enthalpies are off by 7 kJ/mol on average (8%) in 27 cases with no transition metal, which passed, and by 20 (24%) in 14 with one, which missed. Its 16 rates of abstraction are off threefold on average, which passed. Its 12 other rates are off twentyfold, and their changes between like cases by 106%, which missed. The worst are its only two of transition metals: Ti(NMe2)4 with NH3 is ten million times too slow, for no known reason, and Fe(CO)4 with H2, which changes spin, 20,000 times too fast. Its 20 activation energies are off by 7 kJ/mol (42%), which missed. In that order CCSD(T), which lacks that Ti case, is off by 6%, 16%, elevenfold, eightfold and 21%. Four more cases have no calculated rate. Nearly all the rates are of silanes and germanes, and none is of Mo, W, Ru, Rh or Ir, nor of an exchange between centres, a silylation, an addition to an oxo or a transfer of O.", "In 47 random cases with a rate, most of them small, a separate search from other random starts gave one over ten times higher in 1 (2%), by 300,000 times, and over ten times lower in 2.", "DFT refines only the potential's lowest saddle for a stage, unless that fails. "], "molecules": {"RuF5": {"spin": "quartet", "reacting_bonds": ["Ru–F 1.83 Å, order 0.89"], "charges_e": ["Ru +1.02"], "dipole_D": 0.68, "symmetry_number": 4}, "AlH3": {"spin": "singlet", "reacting_bonds": ["Al–H 1.59 Å, order 0.95"], "charges_e": ["Al +0.49"], "dipole_D": 0.0, "symmetry_number": 6}, "RuHF4": {"spin": "quartet", "reacting_bonds": ["Ru–H 1.55 Å, order 0.93"], "charges_e": ["Ru +0.88"], "dipole_D": 0.58, "symmetry_number": 4}, "AlH2F": {"spin": "singlet", "reacting_bonds": ["Al–F 1.66 Å, order 1.08"], "charges_e": ["Al +0.61"], "dipole_D": 1.37, "symmetry_number": 2}}, "reaction_enthalpy_at_298_K_kJ_mol": {"ωB97M-V": -281.6, "PW6B95-D3(BJ)": -273.9, "PBE0-D3(BJ)": -268.5, "r²SCAN-D4": -250.8, "CCSD(T)": -291.1, "range": "40.3 kJ/mol, 15% of their mean size", "signs": "agree"}, "of_which_zero_point_kJ_mol": 5.3, "reaction_entropy_at_298_K_J_mol_K": 15.9, "ωB97M-V_reaction_free_energy_at_1_bar_kJ_mol": {"100 °C": -287.4, "200 °C": -288.9, "300 °C": -290.2, "400 °C": -291.5}, "paths": [{"whole_spin": "quartet", "tries": 216, "path": "The lowest found. A lower one may exist.", "another_search": "Those tries were in two searches, of which the other found no path.", "stages": [{"saddle_between": "the reactants' complex and an intermediate with both the old and the new bonds, by descents in DFT", "imaginary_mode_cm-1": "47i", "enthalpy_over_the_free_reactants_at_298_K_kJ_mol": {"ωB97M-V": -33.1, "PW6B95-D3(BJ)": -43.0, "PBE0-D3(BJ)": -38.7, "r²SCAN-D4": -50.6, "CCSD(T)": -35.5, "range": "17.5 kJ/mol, 44% of their mean size", "signs": "agree"}, "of_which_zero_point_kJ_mol": 6.9, "entropy_at_298_K_J_mol_K": -134.0, "parting": ["Ru–F 1.88 Å, order 0.63", "Al–H 1.59 Å, order 0.95"], "forming": ["Ru–H 3.72 Å, order 0.00", "Al–F 2.06 Å, order 0.23"], "charge_on_the_first_reactants_atoms_e": 0.25, "spin_on_them": 2.98, "structure_Å": "Ru 0.00 0.00 0.00; F -0.90 1.12 -1.12; F -1.23 -0.15 1.27; F 0.89 1.41 0.69; F 1.24 -1.12 0.69; F -0.64 -1.42 -1.05; Al -0.17 -3.43 -1.05; H -0.45 -3.66 0.50; H -1.25 -3.90 -2.12; H 1.34 -3.21 -1.53"}]}], "rates": {"°C": [100, 200, 300, 400], "log10_rate_constant_cm3_per_molecule_and_s": {"ωB97M-V": [-9.5, -9.8, -10.2, -10.5], "PW6B95-D3(BJ)": [-9.4, -9.4, -9.6, -9.8], "PBE0-D3(BJ)": [-9.4, -9.5, -9.8, -10.1], "r²SCAN-D4": [-9.4, -9.3, -9.3, -9.5], "CCSD(T)": [-9.4, -9.6, -10.0, -10.3], "range": [0.1, 0.5, 0.9, 1.0]}, "ωB97M-V_log10_chance_per_collision": [-0.1, -0.5, -0.9, -1.2], "ωB97M-V_limited_at_300_°C_by": "a saddle", "ωB97M-V_tunnelling_factor_at_the_highest_saddle": [1.0, 1.0, 1.0, 1.0]}, "doubts": ["Some of these results are doubtful; see the notes after them."], "notes_on_the_results": {"doubts": ["A complex has an imaginary mode, of 81i cm⁻¹, which is counted as real. A lower structure may lie near.", "In DFT the quartet path stops at an intermediate, and the rest of the way wasn't followed, so a higher saddle may have been missed.", "Its highest saddle lies below the free reactants in electronic energy, where transition-state theory overstates the rate.", "At 100 °C and 1 bar a complex's free energy in ωB97M-V is 120 kJ/mol under both the free reactants' and the products'. So once collisions have cooled it the pair can be held there, and the products may come far more slowly than this rate, which counts only free reactants."]}, "run_times": ["search over shapes, conformers and spins, with the learned potential OrbMol-v2, 4 runs (4 to 6 atoms): 10 to 32 s each on 4 vCPUs (AMD EPYC, Intel Xeon).", "ωB97X-D3(BJ) relaxations and vibrations, and single points in four functionals, in PySCF, 2 runs (6 atoms): 1,166 to 4,537 s each on 16 vCPUs (AMD EPYC).", "ωB97X-D3(BJ) relaxations and vibrations, and single points in four functionals, in PySCF, 2 runs (4 atoms): 15 to 22 s each on 4 vCPUs (AMD EPYC).", "search for a reaction's path, with the learned potential OrbMol-v2, 2 runs (10 atoms): 305 to 330 s each on 16 vCPUs (AMD EPYC).", "ωB97X-D3(BJ) relaxation of a complex, its vibrations, and single points in four functionals, in PySCF, 2 runs (10 atoms): 1,409 to 1,602 s each on 8 vCPUs (AMD EPYC, Intel Xeon).", "ωB97X-V relaxation of a complex, its vibrations, and single points in four functionals, in PySCF, 2 runs (10 atoms): 913 to 1,173 s each on 32 vCPUs (AMD EPYC, Intel Xeon).", "ωB97X-D3(BJ) single points along a path, and a saddle search from its top, in PySCF (10 atoms): 6,026 s on 8 vCPUs (AMD EPYC).", "CCSD(T) in a triple-zeta basis, and MP2 in that and a quadruple-zeta one, in PySCF (10 atoms): 7,980 s on 32 vCPUs (AMD EPYC).", "CCSD(T) in a triple-zeta basis, and MP2 in that and a quadruple-zeta one, in PySCF, 2 runs (6 atoms): 1,188 to 1,750 s each on 16 vCPUs (AMD EPYC, Intel Xeon).", "CCSD(T) in a triple-zeta basis, and MP2 in that and a quadruple-zeta one, in PySCF, 2 runs (4 atoms): 7 to 49 s each on 4 vCPUs (AMD EPYC)."]}